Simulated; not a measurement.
{"formula": "K6PbI8", "space_group": "Fm-3m", "property": "Bader charges", "method": {"name": "r²SCAN+rVV10, with Bader's analysis of the density", "program": "our DFT code", "known_error": "In our tests on over 100 crystals, our DFT code's and VASP's mean charges of an element differed by 0.01 e in the median, and by about 0.3 e at most, in perchlorates, where our DFT code's match a calculation with all the electrons."}, "notes": ["Sites are numbered by element in the order of the structure's list, and are given only where an element's atoms differ by 0.05 e or more.", "A Bader charge is not an oxidation state: in a salt it's usually smaller, and in an alloy it also counts how the atoms share the space.", "Our own script averages the atoms' charges, and gives any maximum of the density on a bond between two like atoms of a non-metal or metalloid to those atoms.", "The values leave out spin–orbit coupling.", "The remaining notes are on the crystal's structure and ground state.", "Without spin–orbit coupling, the gap in r²SCAN+rVV10 of a halide of Tl or Pb is typically about 10% too narrow.", "With spin–orbit coupling a gap in r²SCAN+rVV10 is usually too narrow, so it needn't be nearer the real one than the gap without."], "structure": {"cell": {"a": 13.938}, "sites": [["K", "24d", 0, 0.25, 0.25], ["Pb", "4a", 0, 0, 0], ["I", "8c", 0.25, 0.25, 0.25], ["I", "24e", 0.2338, 0, 0]], "relaxed_in": "r²SCAN+rVV10", "starting_structure": "a guess, made by putting other elements into another crystal's structure, and relaxing or resizing it with learned potentials"}, "values": {"mean_charges_e": {"K": 0.83, "Pb": 1.02, "I": -0.75}, "charges_of_unlike_sites_e": {"I1": -0.82, "I2": -0.72}, "mean_basin_volumes_Å3": {"K": 22.9, "Pb": 27.3, "I": 59.6}}, "ground_state": {"method": "r²SCAN+rVV10", "program": "our DFT code", "energy_above_hull_meV_per_atom": 6, "magnetic_order": "none"}, "notes_on_the_results": {"notes": ["The basins leave out 5% of the cell, where the density is under 0.001 electrons per bohr³."]}, "run_times": {"this_property": ["Our DFT code, r²SCAN+rVV10 single point with Bader charges (15 atoms, 4×4×4 k-mesh): 62 s on 4 vCPUs (Intel Xeon)."]}}